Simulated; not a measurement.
{"material": "P4/mmm TiAlN₂(001) [rock salt (100)] on I-42m Cu₂CdSnS₄(001)", "family": "metals on semiconductors and insulators", "design": {"substrate": "Cu2CdSnS4", "film": "TiAlN2", "fit": 1}, "method": "One abrupt interface between two stoichiometric slabs in vacuum, at 0 K, with the film strained to the substrate. Indices are on the axes of each space group's standard setting. Each crystal was relaxed beforehand in r²SCAN+rVV10 in VASP. The learned potential PET-MAD ranked its faces and endings, and with D3 chose the arrangement, and but for magnetic metals and some other magnets set the film's thinning and inner displacements and each slab's far face, which DFT holds as they are. r²SCAN+rVV10 in our DFT code (PAW, 480 eV, dipole correction) relaxed up to 6 Å on each side of the interface, and the same atoms of each slab alone, for up to three pairs of endings. The values are those of the pair with the highest work of separation less the cost of its two cuts, which is the potential's less what the bare slabs gain in DFT. Band edges are those of the unstrained bulk crystals in HSE06, plus any spin–orbit shift from r²SCAN in VASP, lined up by the atoms' potentials in each slab's middle, and followed to the interface along any field there.", "check_against_measurements": {"summary": "The barriers were compared with published measurements on 249 pairs, whatever face was measured and with a pair's two barriers related by its measured gap, and were 0.45 eV off for electrons and 0.53 for holes (root mean square), with the largest misses on wide gaps. Their differences between two substrates under one metal beat predicting none, though for electrons only narrowly without the gaps of over 5 eV, but those between two metals on one substrate didn't: they were 0.44 eV off against 0.38, though 70% of those measured at 0.2 eV or more had the right sign. The works were compared with those of 62 pairs, mostly from liquid drops on ceramics or glass and then raised by 28% (the median by which the solid metals' calculated surface energies exceed their liquids' measured surface tensions), and were 0.76 J/m² too high on average, most of all on nitrides, SiC and diamond, and their differences were worse than predicting none (1.04 against 0.54 J/m²). The dipole is unchecked. Where two metals' barriers were calculated to differ by 0.65 eV or more, the measured difference was typically a third of that, so a ranking of metals is the calculation's, and may not hold in real contacts. The 25 electron barriers that were calculated at 0.6 eV or less, with 1.5 eV or more for holes, were 0.5 eV too low on average. About a fifth of the library was added after this comparison: most of its magnets, ordered alloys and semimetals, every crystal of over 24 atoms, and those with Pr, Nd or a noble gas. Eleven electron barriers with those metals, seven of them Cr's, were then 0.77 eV off, or 0.43 without Cr on BN, which was 2.2 eV too low. Three more were stopped unfinished.", "properties": {"electron barrier": {"bar": "missed, with an error in a change of substrate of 0.63 eV, against a bar of 0.40 and 1.31 for predicting no change", "least_change_taken_as_resolved": "0.65 eV"}, "hole barrier": {"bar": "missed, with an error in a change of substrate of 0.80 eV, against a bar of 0.40 and 1.71 for predicting no change", "least_change_taken_as_resolved": "0.8 eV"}}, "failed": {"a barrier's change between two metals on one substrate": "an error of 0.44 eV, against a bar of 0.40 and 0.38 for predicting no change", "work of separation": "an error in a change of 1.04 J/m², against a bar of 0.45 and 0.54 for predicting no change"}}, "warnings": ["Under this face, TiAlN₂'s ordered cell has planes with unlike shares of Al and Ti, where a random alloy's are alike. So its bare levels and the values belong to this ordering and ending, and needn't be the alloy's.", "TiAlN₂ is a small ordered cell, which stands for a crystal whose mixed atoms are usually disordered.", "Nothing tests how far the two crystals would react in time, or whether this interface could be grown. Other faces, endings or oxygen contents can give very different values."], "caution": "Some of these results are doubtful; see the notes after them.", "substrate": {"formula": "Cu2CdSnS4", "space_group": "I-42m", "lattice_lengths_A": [5.559, 5.559, 10.857], "face": "(001)", "cells_in_the_ending": 1, "outer_planes_before_relaxing": "Cu, S₂ at 1.2 Å, CdSn at 2.7 Å (the cut goes through a plane of Cu₂, and leaves it partly filled, with Cu)", "on_the_relaxed_bare_face": "each element's outermost atom lies at a depth of 0.0 Å for Cu, 0.1 Å for S, 1.6 Å for Cd and 1.6 Å for Sn", "hse06_gap_eV": 1.07, "r2scan_rvv10_gap_without_spin_orbit_coupling_eV": 0.29, "spin_orbit_coupling_included": true, "bare_ionisation_energy_eV": 5.59, "bare_electron_affinity_eV": 4.52}, "film": {"formula": "TiAlN2", "space_group": "P4/mmm", "lattice_lengths_A": [2.923, 2.923, 4.207], "face": "(001)", "cells_in_the_ending": 1, "outer_planes_before_relaxing": "TiN, AlN at 2.1 Å", "on_the_relaxed_bare_face": "each element's outermost atom lies at a depth of 0.0 Å for N, 0.5 Å for Ti and 2.7 Å for Al", "note": "The lattice lengths are the unstrained crystal's, and the bare levels the strained film's.", "bare_work_function_eV": 2.69}, "fit": "4 cells of TiAlN₂(001) on 1 of Cu₂CdSnS₄(001), with [010] along [100], in 30.9 Å² and 88 atoms; the film is strained by −4.9% and −4.9% in the plane and +4.6% along its normal", "values": {"electron_barrier_eV": 0.46, "hole_barrier_eV": 0.61, "work_of_separation_J_per_m2": 1.84, "shortest_distance_across_A": 2.24, "interface_dipole_eV": -2.29}, "standard_errors": {"electron_barrier_eV": 0.2, "hole_barrier_eV": 0.2, "interface_dipole_eV": 0.2}, "definitions": {"electron_barrier_eV": "The substrate's conduction edge less the Fermi level.", "hole_barrier_eV": "The Fermi level less the substrate's valence edge.", "work_of_separation_J_per_m2": "The energy to part the interface into two relaxed slabs, with the film still strained.", "shortest_distance_across_A": "The shortest distance between an atom of the substrate and one of the film.", "interface_dipole_eV": "How far joining raises the film's levels against the substrate's, from where a common vacuum level puts them.", "standard_errors": "Rough allowances for tied endings, a field in a slab, charge in r²SCAN's bands or a semimetal's gap on the k-mesh. They aren't statistical, and leave out the method's own error."}, "search": ["the learned potential PET-MAD, with D3's dispersion, relaxed 32 placings of 2 pairs of endings, and has a work of separation of 1.79 J/m² for this one", "Cu₂CdSnS₄ ends, before relaxing and in one cell of its face, in Cu, S₂ at 1.2 Å, CdSn at 2.7 Å (the cut goes through a plane of Cu₂, and leaves it partly filled, with Cu)", "TiAlN₂ ends, before relaxing and in one cell of its face, in TiN, AlN at 2.1 Å", "TiAlN₂'s indices are on its ordered cell's axes, and its (001) is the (100) face of its parent rock salt"], "other_endings": ["in the same DFT with TiAlN₂ ending in AlN, TiN at 2.1 Å, which ranks 0.64 J/m² behind: electron barrier 0.50 eV, hole barrier 0.57 eV, dipole −2.82 eV and work of separation 1.33 J/m², with a bare work function of 2.20 eV for TiAlN₂ and Al–S nearest across (its joined cell's furthest atom, of Cu, moved 1.63 Å; less sure, for charge in r²SCAN's own bands and a rearranged joined cell)"], "bonding": "shortest distance across 2.24 Å (Ti–S, the film's atom first); contacts within 1.17 times their covalent radii and 0.7 Å of both atoms' shortest: Ti–S 6.5 per nm² at 2.24–2.32 Å, Ti–Cu 9.7 per nm² at 2.78–2.97 Å", "structure": {"cell_A": [[5.559, 0.0, 0.0], [0.0, 5.559, 0.0], [0.0, 0.0, 51.84]], "symbols": "Cu S S Cd Sn S S Cu Cu S S Cd Sn S S Cu Cu S S Cd Sn S S Cu Cu S S Cd Sn S S Cu Cu S S Cd Sn S S Cu Al N Ti N Al N Ti N Al N Ti N Al N Ti N Al N Ti N Al N Ti N Al N Ti N Al N Ti N Al N Ti N Al N Ti N Al N Ti N Al N Ti N", "substrate_atoms": 40, "positions_from_the_learned_potential_A": [[0.0, 2.79, 6.67], [4.01, 1.35, 6.75], [1.57, 4.21, 6.75], [0.0, 5.56, 8.25], [2.78, 2.78, 8.28], [1.44, 1.43, 9.81], [4.13, 4.12, 9.81], [2.78, 5.55, 10.98], [0.0, 2.77, 10.98], [1.34, 4.22, 12.18], [4.22, 1.34, 12.18], [2.78, 2.78, 13.7], [5.56, 5.56, 13.7], [4.22, 4.22, 15.22], [1.34, 1.34, 15.22], [5.56, 2.78, 16.42], [2.78, 5.56, 16.42], [4.12, 1.44, 17.61], [1.44, 4.12, 17.61], [5.56, 5.56, 19.13], [2.78, 2.78, 19.13], [1.44, 1.44, 20.65], [4.12, 4.12, 20.65], [2.78, 5.56, 21.84], [5.56, 2.78, 21.84], [1.34, 4.22, 23.04], [4.22, 1.34, 23.04], [2.78, 2.78, 24.56], [5.56, 5.56, 24.56], [4.22, 4.22, 26.08], [1.34, 1.34, 26.08], [0.03, 2.8, 27.31], [2.73, 5.49, 27.27], [4.06, 1.44, 28.32], [1.43, 4.13, 28.56], [5.54, 0.14, 29.87], [2.96, 2.82, 30.11], [0.77, 2.1, 31.52], [3.49, 5.46, 31.64], [4.8, 3.66, 31.82], [2.15, 3.69, 45.09], [3.53, 2.29, 45.17], [3.54, 2.29, 42.92], [2.15, 3.68, 42.92], [2.15, 3.68, 40.75], [3.54, 2.29, 40.75], [3.54, 2.29, 38.57], [2.15, 3.68, 38.63], [2.15, 3.68, 36.32], [3.54, 2.3, 36.42], [3.53, 2.28, 34.27], [2.14, 3.68, 34.32], [4.93, 3.69, 45.09], [0.75, 2.29, 45.17], [0.76, 2.29, 42.92], [4.93, 3.68, 42.92], [4.93, 3.68, 40.75], [0.76, 2.29, 40.75], [0.76, 2.29, 38.56], [4.93, 3.68, 38.62], [4.93, 3.68, 36.34], [0.76, 2.3, 36.47], [0.75, 2.29, 33.87], [4.93, 3.68, 34.33], [2.15, 0.91, 45.09], [3.53, 5.07, 45.17], [3.54, 5.07, 42.92], [2.15, 0.9, 42.92], [2.15, 0.9, 40.75], [3.54, 5.07, 40.75], [3.54, 5.07, 38.56], [2.15, 0.9, 38.62], [2.14, 0.91, 36.34], [3.53, 5.07, 36.46], [3.54, 5.08, 33.91], [2.14, 0.91, 34.36], [4.93, 0.91, 45.09], [0.75, 5.07, 45.17], [0.76, 5.07, 42.92], [4.93, 0.9, 42.92], [4.93, 0.9, 40.75], [0.76, 5.07, 40.75], [0.76, 5.07, 38.58], [4.93, 0.9, 38.62], [4.93, 0.91, 36.34], [0.76, 5.07, 36.42], [0.76, 5.08, 34.28], [4.94, 0.91, 34.37]], "relaxed_positions_A": [[0.0, 2.79, 6.67], [4.01, 1.35, 6.75], [1.57, 4.21, 6.75], [0.0, 5.56, 8.25], [2.78, 2.78, 8.28], [1.44, 1.43, 9.81], [4.13, 4.12, 9.81], [2.78, 5.55, 10.98], [0.0, 2.77, 10.98], [1.34, 4.22, 12.18], [4.22, 1.34, 12.18], [2.78, 2.78, 13.7], [5.56, 5.56, 13.7], [4.22, 4.22, 15.22], [1.34, 1.34, 15.22], [5.56, 2.78, 16.42], [2.78, 5.56, 16.42], [4.12, 1.44, 17.61], [1.44, 4.12, 17.61], [5.56, 5.56, 19.13], [2.78, 2.78, 19.13], [1.44, 1.44, 20.65], [4.12, 4.12, 20.65], [2.78, 5.56, 21.84], [5.56, 2.78, 21.84], [1.34, 4.22, 23.04], [4.22, 1.34, 23.04], [2.78, 2.78, 24.56], [5.56, 5.56, 24.56], [4.22, 4.22, 26.08], [1.34, 1.34, 26.08], [0.0, 2.77, 27.33], [2.72, 5.48, 27.24], [4.06, 1.39, 28.38], [1.4, 4.16, 28.54], [5.57, 0.14, 29.99], [3.04, 2.97, 30.02], [0.84, 2.27, 31.58], [3.55, 5.64, 31.83], [4.7, 3.68, 31.85], [2.27, 3.74, 45.46], [3.65, 2.35, 45.54], [3.66, 2.34, 43.29], [2.27, 3.73, 43.29], [2.27, 3.73, 41.12], [3.66, 2.34, 41.12], [3.66, 2.34, 38.9], [2.27, 3.73, 39.01], [2.29, 3.71, 36.55], [3.66, 2.34, 36.73], [3.67, 2.33, 34.26], [2.26, 3.71, 34.55], [5.05, 3.74, 45.46], [0.88, 2.35, 45.54], [0.88, 2.34, 43.29], [5.05, 3.73, 43.29], [5.05, 3.73, 41.12], [0.88, 2.34, 41.12], [0.88, 2.34, 38.87], [5.05, 3.74, 38.97], [5.04, 3.72, 36.6], [0.88, 2.34, 36.82], [0.84, 2.35, 33.9], [5.06, 3.72, 34.65], [2.27, 0.96, 45.46], [3.65, 5.13, 45.54], [3.66, 5.12, 43.29], [2.27, 0.95, 43.29], [2.27, 0.96, 41.12], [3.66, 5.12, 41.12], [3.65, 5.13, 38.86], [2.27, 0.95, 39.0], [2.28, 0.98, 36.56], [3.65, 5.13, 36.79], [3.66, 5.1, 34.0], [2.25, 0.97, 34.58], [5.05, 0.96, 45.46], [0.88, 5.13, 45.54], [0.88, 5.12, 43.29], [5.05, 0.95, 43.29], [5.05, 0.96, 41.12], [0.88, 5.12, 41.12], [0.88, 5.13, 38.87], [5.05, 0.95, 39.0], [5.03, 0.98, 36.56], [0.89, 5.13, 36.72], [0.88, 5.12, 34.62], [5.05, 0.96, 34.58]], "largest_force_eV_per_A": 0.051}, "notes_on_the_results": {"known_limit": "Against measurements of liquid metals on crystals with a gap, this method's works of separation did worse than predicting no change. They are those of ideal, clean faces, and can be many times the measured ones, above all on diamond, SiC and nitrides. Our DFT code often warns that a k-mesh, which is shifted off Γ, lacks the crystal's symmetry. For 107 bulk crystals with that warning, the HSE06 gaps were within 0.1 eV of VASP's. Its effect on the slabs is untested. ", "warnings": ["Cu₂CdSnS₄'s bare levels, and so the dipole, are those of its partly filled plane, and may be far from a real surface's. So may the line-up, where the crystals hardly bond.", "The Fermi level has reached r²SCAN's own valence band, whose carriers hold it back, so the barriers are less sure. The edges are read just behind the relaxed atoms.", "The joined cell has rearranged, moving an atom of S in Cu₂CdSnS₄ by 1.7 Å, and another search could end elsewhere."]}, "run_times": ["structure search with the learned potential PET-MAD and D3 (88 atoms): 134 s on 16 vCPUs (AMD EPYC).", "r²SCAN+rVV10 potentials and edges of a bulk crystal in our DFT code (8 atoms): 5 s on 16 vCPUs (AMD EPYC).", "HSE06 band edges of a bulk crystal in our DFT code (8 atoms): 10 s on 16 vCPUs (AMD EPYC).", "r²SCAN+rVV10 relaxation of a slab in our DFT code, 5 runs (40 to 88 atoms): 56 to 606 s each on 16 vCPUs (AMD EPYC).", "r²SCAN+rVV10 single point of a slab in our DFT code, 5 runs (40 to 88 atoms): 28 to 263 s each on 16 vCPUs (AMD EPYC, Intel Xeon)."]}